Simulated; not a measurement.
{"material": "Pn-3m SiC₂N₄(111) on Pnma SrCaGe(001)", "family": "junctions of semiconductors and insulators", "design": {"substrate": "SrCaGe", "film": "SiC2N4", "fit": 1}, "method": "One abrupt interface between two stoichiometric slabs in vacuum, at 0 K, with the film strained to the substrate. Indices are on the axes of each space group's standard setting. Each crystal was relaxed beforehand in r²SCAN+rVV10 in VASP. The learned potential PET-MAD ranked its faces and endings, and with D3 chose the arrangement, and but for magnetic metals and some other magnets set the film's thinning and inner displacements and each slab's far face, which DFT holds as they are. r²SCAN+rVV10 in our DFT code (PAW, 480 eV, dipole correction) relaxed up to 6 Å on each side of the interface, and the same atoms of each slab alone, for up to three pairs of endings. The values are those of the pair with the highest work of separation less the cost of its two cuts, which is the potential's less what the bare slabs gain in DFT. Band edges are those of the unstrained bulk crystals in HSE06, plus any spin–orbit shift from r²SCAN in VASP, lined up by the atoms' potentials in each slab's middle, and followed to the interface along any field there.", "check_against_measurements": {"summary": "The valence offsets were compared with published measurements on 103 pairs, whatever face was measured, and the conduction offsets on 40, many of them derived from measured gaps. They were 0.91 and 0.93 eV off (root mean square). Half of the valence offsets were within 0.38 eV, but 19 missed by over 1 eV, and the worst by 3.9 eV. Sorted afterwards, those with a face that is said to be made neutral by a partly filled plane, or with a warning of a field, did no better than predicting no change, and those with a gap of over 6 eV were about 1.2 eV off. The work and the dipole are unchecked. About a fifth of the library was added after this comparison: most of its magnets, ordered alloys and semimetals, every crystal of over 24 atoms, and those with Pr, Nd or a noble gas.", "properties": {"valence offset": {"bar": "missed, with a mean error in a change of 0.92 eV, against a bar of 0.35 and 1.76 for predicting no change", "least_change_taken_as_resolved": "0.95 eV"}, "conduction offset": {"bar": "missed, with a mean error in a change of 0.70 eV, against a bar of 0.35 and 1.42 for predicting no change", "least_change_taken_as_resolved": "0.95 eV"}}}, "warnings": ["Nothing tests how far the two crystals would react in time, or whether this interface could be grown. Other faces, endings or oxygen contents can give very different values."], "caution": "Some of these results are doubtful; see the notes after them.", "substrate": {"formula": "SrCaGe", "space_group": "Pnma", "lattice_lengths_A": [8.089, 4.923, 9.116], "face": "(001)", "cells_in_the_ending": 1, "outer_planes_before_relaxing": "Sr, CaGe at 0.8 Å, CaGe at 2.5 Å", "on_the_relaxed_bare_face": "each element's outermost atom lies at a depth of 0.0 Å for Sr, 0.8 Å for Ca and 0.8 Å for Ge", "hse06_gap_eV": 0.86, "r2scan_rvv10_gap_without_spin_orbit_coupling_eV": 0.73, "spin_orbit_coupling_included": true, "bare_ionisation_energy_eV": 2.68, "bare_electron_affinity_eV": 1.82}, "film": {"formula": "SiC2N4", "space_group": "Pn-3m", "lattice_lengths_A": [6.639, 6.639, 6.639], "face": "(111)", "cells_in_the_ending": 1, "outer_planes_before_relaxing": "SiN, N₃ at 0.8 Å, C₄ at 1.2 Å, N₃ at 1.6 Å", "on_the_relaxed_bare_face": "each element's outermost atom lies at a depth of 0.0 Å for N, 0.1 Å for C and 0.4 Å for Si", "note": "The lattice lengths are the unstrained crystal's, and the bare levels the strained film's.", "hse06_gap_eV": 5.56, "r2scan_rvv10_gap_without_spin_orbit_coupling_eV": 4.79, "spin_orbit_coupling_included": false, "bare_ionisation_energy_eV": 6.86, "bare_electron_affinity_eV": 1.3}, "fit": "1 cell of SiC₂N₄(111) on 2 of SrCaGe(001), with [10-1] along [1-10], in 79.6 Å² and 130 atoms; the film is strained by +4.9% and −0.5% in the plane and −4.6% along its normal", "values": {"valence_offset_eV": -3.84, "conduction_offset_eV": 0.87, "work_of_separation_J_per_m2": 1.64, "shortest_distance_across_A": 2.29, "interface_dipole_eV": 0.34, "alignment": "straddling (type I), with the lower conduction edge in SrCaGe and the higher valence edge in SrCaGe"}, "standard_errors": {"valence_offset_eV": 0.09, "conduction_offset_eV": 0.09, "interface_dipole_eV": 0.09}, "definitions": {"valence_offset_eV": "The film's valence edge less the substrate's.", "conduction_offset_eV": "The film's conduction edge less the substrate's.", "work_of_separation_J_per_m2": "The energy to part the interface into two relaxed slabs, with the film still strained.", "shortest_distance_across_A": "The shortest distance between an atom of the substrate and one of the film.", "interface_dipole_eV": "How far joining raises the film's levels against the substrate's, from where a common vacuum level puts them.", "standard_errors": "Rough allowances for tied endings, a field in a slab, charge in r²SCAN's bands or a semimetal's gap on the k-mesh. They aren't statistical, and leave out the method's own error."}, "search": ["the learned potential PET-MAD, with D3's dispersion, relaxed 32 placings, and has a work of separation of 1.78 J/m² for this one", "SrCaGe ends, before relaxing and in one cell of its face, in Sr, CaGe at 0.8 Å, CaGe at 2.5 Å", "SiC₂N₄ ends, before relaxing and in one cell of its face, in SiN, N₃ at 0.8 Å, C₄ at 1.2 Å, N₃ at 1.6 Å"], "other_endings": [], "bonding": "shortest distance across 2.29 Å (Si–Ge, the film's atom first); contacts within 1.17 times their covalent radii and 0.7 Å of both atoms' shortest: Si–Ge 1.3 per nm² at 2.29 Å, N–Ca 3.8 per nm² at 2.37–2.72 Å, N–Sr 3.8 per nm² at 2.61–3.05 Å, C–Sr 1.3 per nm² at 2.85 Å, Si–Ca 1.3 per nm² at 3.27 Å", "structure": {"cell_A": [[4.923, 8.089, 0.0], [-4.923, 8.089, 0.0], [0.0, 0.0, 51.84]], "symbols": "Sr Ge Ca Ca Ge Sr Sr Ge Ca Ca Ge Sr Sr Ge Ca Ca Ge Sr Sr Ge Ca Ca Ge Sr Sr Ge Ca Ca Ge Sr Sr Ge Ca Ca Ge Sr Sr Ge Ca Ca Ge Sr Sr Ge Ca Ca Ge Sr Sr Ge Ca Ca Ge Sr Sr Ge Ca Ca Ge Sr N Si N N N C C C C N N N Si N N Si N N N C C C C N N N Si N N Si N N N C C C C N N N Si N N Si N N N C C C C N N N Si N N Si N N N C C C C N N N Si N", "substrate_atoms": 60, "positions_from_the_learned_potential_A": [[-1.23, 11.81, 6.79], [-3.69, 10.06, 7.63], [1.23, 7.1, 7.61], [-1.23, 9.22, 9.09], [3.69, 6.14, 9.23], [1.23, 3.94, 10.03], [1.23, 7.97, 11.3], [-1.23, 10.25, 11.98], [-1.23, 13.33, 12.27], [1.23, 2.85, 13.63], [1.23, 5.93, 13.92], [-1.23, 8.26, 14.58], [-1.23, 12.31, 15.88], [-3.69, 9.98, 16.54], [1.23, 6.89, 16.83], [-1.23, 9.28, 18.19], [3.69, 6.2, 18.48], [1.23, 3.87, 19.14], [1.23, 7.91, 20.44], [-1.23, 10.25, 21.1], [-1.23, 13.33, 21.39], [1.23, 2.85, 22.74], [1.23, 5.93, 23.03], [-1.24, 8.24, 23.79], [-1.22, 12.13, 25.1], [-3.67, 9.97, 25.67], [1.18, 6.92, 25.94], [-1.27, 8.97, 27.62], [3.67, 6.09, 27.44], [1.03, 4.03, 28.26], [-1.23, 3.72, 6.79], [1.23, 10.06, 7.63], [-3.7, 7.1, 7.61], [3.69, 9.22, 9.09], [-1.24, 6.14, 9.23], [1.23, 12.03, 10.03], [-3.69, 7.97, 11.3], [-1.23, 2.16, 11.98], [-1.23, 5.24, 12.27], [1.23, 10.94, 13.63], [1.23, 14.02, 13.92], [3.69, 8.26, 14.58], [-1.23, 4.22, 15.88], [1.23, 9.98, 16.54], [-3.69, 6.89, 16.83], [3.69, 9.28, 18.19], [-1.23, 6.2, 18.48], [1.23, 11.96, 19.14], [-3.69, 7.91, 20.44], [-1.23, 2.16, 21.1], [-1.23, 5.24, 21.39], [1.23, 10.94, 22.74], [1.23, 14.02, 23.03], [3.7, 8.22, 23.73], [-1.24, 4.13, 24.93], [1.21, 10.0, 25.74], [-3.64, 6.89, 25.93], [3.71, 9.22, 27.35], [-1.22, 6.09, 27.27], [1.53, 12.24, 28.4], [-3.0, 7.71, 45.05], [3.42, 5.66, 43.94], [3.05, 7.24, 43.88], [2.22, 4.58, 44.16], [0.0, 13.2, 44.22], [-2.41, 8.3, 44.19], [3.21, 8.46, 43.84], [1.05, 4.2, 44.09], [1.08, 12.65, 44.35], [3.26, 9.64, 43.83], [-0.05, 3.78, 44.1], [2.11, 12.09, 44.55], [-1.59, 3.25, 43.61], [-1.77, 8.98, 43.32], [-1.88, 3.68, 42.05], [-1.82, 8.91, 41.65], [-2.02, 10.51, 41.04], [-3.14, 7.99, 41.01], [-0.35, 8.29, 41.02], [-1.83, 3.6, 40.84], [-1.82, 11.68, 40.83], [-4.28, 7.64, 40.84], [0.64, 7.62, 40.84], [-1.55, 12.84, 40.59], [4.42, 7.34, 40.57], [1.59, 6.92, 40.59], [3.12, 6.35, 40.06], [-1.81, 3.54, 39.64], [3.1, 6.34, 38.38], [-1.83, 3.53, 37.96], [-2.08, 5.13, 37.44], [1.79, 10.64, 37.44], [-0.31, 2.94, 37.43], [3.09, 6.3, 37.18], [-1.82, 6.29, 37.18], [0.64, 10.33, 37.18], [0.64, 2.23, 37.18], [-1.55, 7.44, 36.93], [-0.5, 10.04, 36.92], [-3.33, 9.62, 36.93], [-1.8, 9.05, 36.4], [3.11, 6.24, 35.98], [-1.82, 9.04, 34.73], [3.1, 6.23, 34.3], [2.84, 7.83, 33.78], [1.79, 5.25, 33.78], [-0.31, 13.73, 33.77], [-1.83, 8.99, 33.53], [3.1, 8.98, 33.52], [0.64, 4.94, 33.52], [0.64, 13.01, 33.52], [3.36, 10.14, 33.28], [-0.48, 4.6, 33.21], [1.63, 12.35, 33.33], [-1.82, 3.65, 32.8], [-1.79, 8.92, 32.31], [-2.02, 3.64, 31.06], [-1.53, 9.54, 30.82], [-1.54, 11.26, 30.68], [-2.82, 9.02, 29.77], [-0.08, 9.06, 30.01], [-1.43, 3.09, 30.13], [-1.57, 12.47, 30.73], [-3.89, 8.42, 29.94], [1.02, 8.49, 30.04], [3.29, 5.59, 30.74], [-0.02, 15.95, 30.08], [2.13, 8.01, 30.01], [3.47, 6.91, 29.6], [-0.99, 2.67, 29.09]], "relaxed_positions_A": [[-1.23, 11.81, 6.79], [-3.69, 10.06, 7.63], [1.23, 7.1, 7.61], [-1.23, 9.22, 9.09], [3.69, 6.14, 9.23], [1.23, 3.94, 10.03], [1.23, 7.97, 11.3], [-1.23, 10.25, 11.98], [-1.23, 13.33, 12.27], [1.23, 2.85, 13.63], [1.23, 5.93, 13.92], [-1.23, 8.26, 14.58], [-1.23, 12.31, 15.88], [-3.69, 9.98, 16.54], [1.23, 6.89, 16.83], [-1.23, 9.28, 18.19], [3.69, 6.2, 18.48], [1.23, 3.87, 19.14], [1.23, 7.91, 20.44], [-1.23, 10.25, 21.1], [-1.23, 13.33, 21.39], [1.23, 2.85, 22.74], [1.23, 5.93, 23.03], [-1.25, 8.25, 23.75], [-1.23, 12.12, 25.07], [-3.66, 9.96, 25.68], [1.18, 6.95, 25.92], [-1.28, 8.97, 27.56], [3.67, 6.05, 27.43], [1.03, 4.06, 28.21], [-1.23, 3.72, 6.79], [1.23, 10.06, 7.63], [-3.7, 7.1, 7.61], [3.69, 9.22, 9.09], [-1.24, 6.14, 9.23], [1.23, 12.03, 10.03], [-3.69, 7.97, 11.3], [-1.23, 2.16, 11.98], [-1.23, 5.24, 12.27], [1.23, 10.94, 13.63], [1.23, 14.02, 13.92], [3.69, 8.26, 14.58], [-1.23, 4.22, 15.88], [1.23, 9.98, 16.54], [-3.69, 6.89, 16.83], [3.69, 9.28, 18.19], [-1.23, 6.2, 18.48], [1.23, 11.96, 19.14], [-3.69, 7.91, 20.44], [-1.23, 2.16, 21.1], [-1.23, 5.24, 21.39], [1.23, 10.94, 22.74], [1.23, 14.02, 23.03], [3.71, 8.23, 23.66], [-1.24, 4.15, 24.91], [1.2, 10.02, 25.78], [-3.65, 6.89, 25.91], [3.72, 9.25, 27.29], [-1.22, 6.07, 27.27], [1.51, 12.28, 28.41], [-2.99, 7.73, 45.03], [3.43, 5.69, 43.93], [3.06, 7.27, 43.87], [2.23, 4.6, 44.14], [0.01, 13.23, 44.21], [-2.4, 8.32, 44.17], [3.22, 8.48, 43.82], [1.06, 4.23, 44.08], [1.08, 12.67, 44.34], [3.27, 9.67, 43.81], [-0.04, 3.8, 44.08], [2.12, 12.11, 44.54], [-1.58, 3.28, 43.59], [-1.76, 9.01, 43.3], [-1.87, 3.7, 42.03], [-1.81, 8.93, 41.64], [-2.01, 10.53, 41.03], [-3.13, 8.01, 41.0], [-0.34, 8.31, 41.01], [-1.82, 3.63, 40.83], [-1.81, 11.7, 40.82], [-4.27, 7.66, 40.82], [0.65, 7.65, 40.82], [-1.54, 12.86, 40.57], [4.43, 7.37, 40.56], [1.6, 6.94, 40.57], [3.13, 6.37, 40.05], [-1.8, 3.56, 39.62], [3.11, 6.37, 38.37], [-1.82, 3.55, 37.94], [-2.07, 5.16, 37.42], [1.8, 10.66, 37.42], [-0.3, 2.97, 37.41], [3.1, 6.32, 37.17], [-1.81, 6.31, 37.16], [0.65, 10.36, 37.16], [0.65, 2.25, 37.17], [-1.54, 7.47, 36.92], [-0.49, 10.06, 36.9], [-3.32, 9.64, 36.91], [-1.79, 9.07, 36.39], [3.12, 6.26, 35.97], [-1.81, 9.06, 34.71], [3.11, 6.25, 34.29], [2.85, 7.85, 33.76], [1.8, 5.27, 33.77], [-0.3, 13.75, 33.76], [-1.82, 9.02, 33.51], [3.11, 9.01, 33.5], [0.65, 4.97, 33.51], [0.65, 13.04, 33.51], [3.34, 10.17, 33.29], [-0.47, 4.61, 33.24], [1.65, 12.39, 33.35], [-1.82, 3.68, 32.76], [-1.77, 8.95, 32.3], [-2.0, 3.69, 31.06], [-1.53, 9.54, 30.77], [-1.53, 11.25, 30.67], [-2.84, 9.02, 29.78], [-0.08, 9.02, 30.0], [-1.41, 3.11, 30.13], [-1.53, 12.46, 30.74], [-3.91, 8.42, 29.95], [1.01, 8.44, 30.04], [3.37, 5.58, 30.76], [-0.04, 15.95, 30.06], [2.1, 7.93, 30.02], [3.48, 6.88, 29.56], [-0.98, 2.67, 29.11]], "largest_force_eV_per_A": 0.062}, "notes_on_the_results": {"warnings": ["The slab of SiC₂N₄ carries a field, by which its levels are put 0.58 eV lower at the interface than in its middle. The values are less sure for that.", "In the slab of SiC₂N₄, the elements' potentials have shifted from the bulk's by amounts that differ by 0.28 eV, and their mean places its edges.", "Alone, the slab of SiC₂N₄ has states deep in its gap, as a face that isn't fully reconstructed does. Its bare levels, the dipole and the work may therefore be far from a real surface's, and so may the line-up where the crystals hardly bond.", "The joined cell has next to no gap in r²SCAN, so the offsets depend on how the states there are filled.", "The joined cell has rearranged, moving an atom of N in SiC₂N₄ by 1.4 Å, and another search could end elsewhere.", "Alone, the slab of SiC₂N₄ has rearranged, moving an atom of N by 2.6 Å. Its bare levels are that slab's, and the work is measured against it."]}, "run_times": ["structure search with the learned potential PET-MAD and D3 (130 atoms): 708 s on 16 vCPUs (AMD EPYC).", "r²SCAN+rVV10 potentials and edges of a bulk crystal in our DFT code, 2 runs (12 to 14 atoms): 5 to 16 s each on 16 vCPUs (AMD EPYC).", "HSE06 band edges of a bulk crystal in our DFT code, 2 runs (12 to 14 atoms): 7 to 9 s each on 16 vCPUs (AMD EPYC).", "r²SCAN+rVV10 relaxation of a slab in our DFT code, 3 runs (60 to 130 atoms): 36 to 526 s each on 16 vCPUs (AMD EPYC, Intel Xeon).", "r²SCAN+rVV10 single point of a slab in our DFT code, 3 runs (60 to 130 atoms): 47 to 222 s each on 16 vCPUs (AMD EPYC)."]}